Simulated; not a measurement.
{"material": "P6₃/mmc Cd(0001) on P-3m1 HfS₂(0001)", "family": "metals on semiconductors and insulators", "design": {"substrate": "HfS2", "film": "Cd", "fit": 1}, "method": "One abrupt interface between two stoichiometric slabs in vacuum, at 0 K, with the film strained to the substrate. Indices are on the axes of each space group's standard setting. Each crystal was relaxed beforehand in r²SCAN+rVV10 in VASP. The learned potential PET-MAD ranked its faces and endings, and with D3 chose the arrangement, and but for magnetic metals and some other magnets set the film's thinning and inner displacements and each slab's far face, which DFT holds as they are. r²SCAN+rVV10 in our DFT code (PAW, 480 eV, dipole correction) relaxed up to 6 Å on each side of the interface, and the same atoms of each slab alone, for up to three pairs of endings. The values are those of the pair with the highest work of separation less the cost of its two cuts, which is the potential's less what the bare slabs gain in DFT. Band edges are those of the unstrained bulk crystals in HSE06, plus any spin–orbit shift from r²SCAN in VASP, lined up by the atoms' potentials in each slab's middle, and followed to the interface along any field there.", "check_against_measurements": {"summary": "The barriers were compared with published measurements on 249 pairs, whatever face was measured and with a pair's two barriers related by its measured gap, and were 0.45 eV off for electrons and 0.53 for holes (root mean square), with the largest misses on wide gaps. Their differences between two substrates under one metal beat predicting none, though for electrons only narrowly without the gaps of over 5 eV, but those between two metals on one substrate didn't: they were 0.44 eV off against 0.38, though 70% of those measured at 0.2 eV or more had the right sign. The works were compared with those of 62 pairs, mostly from liquid drops on ceramics or glass and then raised by 28% (the median by which the solid metals' calculated surface energies exceed their liquids' measured surface tensions), and were 0.76 J/m² too high on average, most of all on nitrides, SiC and diamond, and their differences were worse than predicting none (1.04 against 0.54 J/m²). The dipole is unchecked. Where two metals' barriers were calculated to differ by 0.65 eV or more, the measured difference was typically a third of that, so a ranking of metals is the calculation's, and may not hold in real contacts. The 25 electron barriers that were calculated at 0.6 eV or less, with 1.5 eV or more for holes, were 0.5 eV too low on average. About a fifth of the library was added after this comparison: most of its magnets, ordered alloys and semimetals, every crystal of over 24 atoms, and those with Pr, Nd or a noble gas. Eleven electron barriers with those metals, seven of them Cr's, were then 0.77 eV off, or 0.43 without Cr on BN, which was 2.2 eV too low. Three more were stopped unfinished.", "properties": {"electron barrier": {"bar": "missed, with an error in a change of substrate of 0.63 eV, against a bar of 0.40 and 1.31 for predicting no change", "least_change_taken_as_resolved": "0.65 eV"}, "hole barrier": {"bar": "missed, with an error in a change of substrate of 0.80 eV, against a bar of 0.40 and 1.71 for predicting no change", "least_change_taken_as_resolved": "0.8 eV"}}, "failed": {"a barrier's change between two metals on one substrate": "an error of 0.44 eV, against a bar of 0.40 and 0.38 for predicting no change", "work of separation": "an error in a change of 1.04 J/m², against a bar of 0.45 and 0.54 for predicting no change"}}, "known_limit": "Against measurements of liquid metals on crystals with a gap, this method's works of separation did worse than predicting no change. They are those of ideal, clean faces, and can be many times the measured ones, above all on diamond, SiC and nitrides.", "warnings": ["Nothing tests how far the two crystals would react in time, or whether this interface could be grown. Other faces, endings or oxygen contents can give very different values."], "caution": "Some of these results are doubtful; see the notes after them.", "substrate": {"formula": "HfS2", "space_group": "P-3m1", "lattice_lengths_A": [3.63, 3.63, 5.885], "face": "(0001)", "cells_in_the_ending": 1, "outer_planes_before_relaxing": "S, Hf at 1.4 Å, S at 2.9 Å", "on_the_relaxed_bare_face": "each element's outermost atom lies at a depth of 0.0 Å for S and 1.4 Å for Hf", "hse06_gap_eV": 1.85, "r2scan_rvv10_gap_without_spin_orbit_coupling_eV": 1.33, "spin_orbit_coupling_included": true, "bare_ionisation_energy_eV": 6.81, "bare_electron_affinity_eV": 4.96}, "film": {"formula": "Cd", "space_group": "P6_3/mmc", "lattice_lengths_A": [2.981, 2.981, 5.549], "face": "(0001)", "cells_in_the_ending": 1, "outer_planes_before_relaxing": "Cd, Cd at 2.8 Å", "note": "The lattice lengths are the unstrained crystal's, and the bare levels the strained film's.", "bare_work_function_eV": 3.95}, "fit": "13 cells of Cd(0001) on 9 of HfS₂(0001), with [2-750] along [11-20], in 102.7 Å² and 173 atoms; the film is strained by +1.3% and +1.3% in the plane and −3.1% along its normal", "values": {"electron_barrier_eV": 0.24, "hole_barrier_eV": 1.6, "work_of_separation_J_per_m2": 0.49, "shortest_distance_across_A": 2.9, "interface_dipole_eV": -1.26}, "standard_errors": {"electron_barrier_eV": 0.2, "hole_barrier_eV": 0.2, "interface_dipole_eV": 0.2}, "definitions": {"electron_barrier_eV": "The substrate's conduction edge less the Fermi level.", "hole_barrier_eV": "The Fermi level less the substrate's valence edge.", "work_of_separation_J_per_m2": "The energy to part the interface into two relaxed slabs, with the film still strained.", "shortest_distance_across_A": "The shortest distance between an atom of the substrate and one of the film.", "interface_dipole_eV": "How far joining raises the film's levels against the substrate's, from where a common vacuum level puts them.", "standard_errors": "Rough allowances for tied endings, a field in a slab, charge in r²SCAN's bands or a semimetal's gap on the k-mesh. They aren't statistical, and leave out the method's own error."}, "search": ["the learned potential PET-MAD, with D3's dispersion, relaxed 32 placings, and has a work of separation of 0.61 J/m² for this one", "HfS₂ ends, before relaxing and in one cell of its face, in S, Hf at 1.4 Å, S at 2.9 Å", "Cd ends, before relaxing and in one cell of its face, in Cd, Cd at 2.8 Å"], "other_endings": [], "bonding": "shortest distance across 2.90 Å (Cd–S, the film's atom first); contacts within 1.17 times their covalent radii and 0.7 Å of both atoms' shortest: Cd–S 1.0 per nm² at 2.90 Å", "structure": {"cell_A": [[10.889, 0.0, 0.0], [-5.445, 9.431, 0.0], [0.0, 0.0, 48.0]], "symbols": "S Hf S S Hf S S Hf S S Hf S S Hf S S Hf S S Hf S S Hf S S Hf S S Hf S S Hf S S Hf S S Hf S S Hf S S Hf S S Hf S S Hf S S Hf S S Hf S S Hf S S Hf S S Hf S S Hf S S Hf S S Hf S S Hf S S Hf S S Hf S S Hf S S Hf S S Hf S S Hf S S Hf S S Hf S S Hf S S Hf S Cd Cd Cd Cd Cd Cd Cd Cd Cd Cd Cd Cd Cd Cd Cd Cd Cd Cd Cd Cd Cd Cd Cd Cd Cd Cd Cd Cd Cd Cd Cd Cd Cd Cd Cd Cd Cd Cd Cd Cd Cd Cd Cd Cd Cd Cd Cd Cd Cd Cd Cd Cd Cd Cd Cd Cd Cd Cd Cd Cd Cd Cd Cd Cd Cd", "substrate_atoms": 108, "positions_from_the_learned_potential_A": [[1.81, 1.04, 6.84], [5.44, 9.42, 8.28], [-0.0, 2.09, 9.71], [1.81, 1.05, 12.72], [0.0, 0.0, 14.16], [-0.0, 2.1, 15.6], [1.81, 1.05, 18.61], [0.0, 0.0, 20.05], [-0.0, 2.1, 21.48], [1.82, 1.06, 24.44], [0.0, 0.01, 25.85], [-0.0, 2.12, 27.32], [-0.0, 4.18, 6.84], [9.07, 3.13, 8.28], [-1.82, 5.23, 9.71], [-0.0, 4.19, 12.72], [-1.81, 3.14, 14.16], [-1.81, 5.24, 15.6], [-0.0, 4.19, 18.61], [-1.81, 3.14, 20.05], [-1.81, 5.24, 21.48], [0.01, 4.2, 24.43], [-1.81, 3.15, 25.83], [-1.82, 5.25, 27.3], [-1.82, 7.33, 6.84], [7.25, 6.27, 8.28], [-3.63, 8.38, 9.71], [-1.81, 7.33, 12.72], [-3.63, 6.29, 14.16], [-3.63, 8.38, 15.6], [-1.81, 7.33, 18.61], [-3.63, 6.29, 20.05], [-3.63, 8.38, 21.48], [-1.8, 7.35, 24.42], [-3.62, 6.3, 25.81], [-3.63, 8.37, 27.31], [5.44, 1.04, 6.84], [-1.82, 9.42, 8.28], [3.63, 2.09, 9.71], [5.44, 1.05, 12.72], [3.63, 0.0, 14.16], [3.63, 2.1, 15.6], [5.44, 1.05, 18.61], [3.63, 0.0, 20.05], [3.63, 2.1, 21.48], [5.45, 1.04, 24.43], [3.64, 0.01, 25.85], [3.64, 2.11, 27.32], [3.63, 4.18, 6.84], [1.81, 3.13, 8.28], [1.81, 5.23, 9.71], [3.63, 4.19, 12.72], [1.81, 3.14, 14.16], [1.81, 5.24, 15.6], [3.63, 4.19, 18.61], [1.81, 3.14, 20.05], [1.81, 5.24, 21.48], [3.64, 4.2, 24.43], [1.82, 3.15, 25.85], [1.82, 5.25, 27.32], [1.81, 7.33, 6.84], [-0.01, 6.27, 8.28], [-0.0, 8.38, 9.71], [1.81, 7.33, 12.72], [-0.0, 6.29, 14.16], [-0.0, 8.38, 15.6], [1.81, 7.33, 18.61], [-0.0, 6.29, 20.05], [-0.0, 8.38, 21.48], [1.83, 7.35, 24.44], [0.01, 6.3, 25.84], [-0.0, 8.39, 27.33], [9.07, 1.04, 6.84], [1.81, 9.42, 8.28], [7.26, 2.09, 9.71], [9.07, 1.05, 12.72], [7.26, 0.0, 14.16], [7.26, 2.1, 15.6], [9.07, 1.05, 18.61], [7.26, 0.0, 20.05], [7.26, 2.1, 21.48], [9.08, 1.05, 24.43], [7.27, 0.01, 25.86], [7.28, 2.12, 27.31], [7.26, 4.18, 6.84], [5.44, 3.13, 8.28], [5.44, 5.23, 9.71], [7.26, 4.19, 12.72], [5.44, 3.14, 14.16], [5.44, 5.24, 15.6], [7.26, 4.19, 18.61], [5.44, 3.14, 20.05], [5.44, 5.24, 21.48], [7.26, 4.19, 24.41], [5.45, 3.15, 25.83], [5.47, 5.24, 27.3], [5.44, 7.33, 6.84], [3.62, 6.27, 8.28], [3.63, 8.38, 9.71], [5.44, 7.33, 12.72], [3.63, 6.29, 14.16], [3.63, 8.38, 15.6], [5.44, 7.33, 18.61], [3.63, 6.29, 20.05], [3.63, 8.38, 21.48], [5.44, 7.35, 24.42], [3.64, 6.3, 25.85], [3.64, 8.39, 27.33], [0.78, 6.26, 41.16], [1.2, 4.57, 38.41], [0.78, 6.26, 35.77], [1.2, 4.57, 33.12], [0.79, 6.24, 30.37], [-1.31, 8.44, 41.16], [-0.89, 6.75, 38.41], [-1.31, 8.44, 35.77], [-0.9, 6.74, 33.09], [-1.3, 8.42, 30.33], [-2.15, 5.53, 41.16], [-1.73, 3.84, 38.41], [-2.15, 5.54, 35.77], [-1.74, 3.85, 33.07], [-2.15, 5.52, 30.2], [2.04, 1.18, 41.16], [-2.99, 8.92, 38.41], [2.04, 1.18, 35.77], [-2.99, 8.9, 33.12], [2.04, 1.17, 30.44], [-4.25, 7.71, 41.16], [7.06, 6.02, 38.41], [-4.24, 7.71, 35.77], [7.07, 6.01, 33.04], [-4.23, 7.72, 30.28], [5.81, 4.81, 41.16], [6.23, 3.12, 38.41], [5.81, 4.81, 35.77], [6.23, 3.13, 33.06], [5.8, 4.81, 30.2], [-0.06, 3.36, 41.16], [0.36, 1.67, 38.41], [-0.06, 3.36, 35.77], [0.35, 1.67, 33.13], [-0.06, 3.33, 30.35], [9.99, 0.46, 41.16], [4.97, 8.2, 38.41], [10.0, 0.46, 35.77], [4.97, 8.19, 33.11], [10.0, 0.46, 30.4], [3.71, 6.99, 41.16], [4.13, 5.29, 38.41], [3.71, 6.99, 35.77], [4.15, 5.29, 33.1], [3.71, 7.0, 30.37], [2.87, 4.08, 41.16], [3.29, 2.39, 38.41], [2.88, 4.09, 35.77], [3.3, 2.39, 33.14], [2.87, 4.08, 30.39], [7.9, 2.63, 41.16], [8.32, 0.94, 38.41], [7.9, 2.63, 35.77], [8.31, 0.95, 33.13], [7.89, 2.62, 30.24], [1.62, 9.16, 41.16], [2.04, 7.47, 38.41], [1.62, 9.16, 35.77], [2.04, 7.47, 33.13], [1.62, 9.16, 30.42], [4.97, 1.91, 41.16], [5.39, 0.22, 38.41], [4.97, 1.91, 35.77], [5.39, 0.21, 33.12], [4.95, 1.9, 30.36]], "relaxed_positions_A": [[1.81, 1.04, 6.84], [5.44, 9.42, 8.28], [-0.0, 2.09, 9.71], [1.81, 1.05, 12.72], [0.0, 0.0, 14.16], [0.0, 2.1, 15.6], [1.81, 1.05, 18.61], [0.0, 0.0, 20.05], [0.0, 2.1, 21.48], [1.82, 1.05, 24.44], [-0.01, 0.01, 25.87], [-0.02, 2.12, 27.33], [-0.0, 4.18, 6.84], [9.07, 3.13, 8.28], [-1.82, 5.23, 9.71], [0.0, 4.19, 12.72], [-1.81, 3.14, 14.16], [-1.81, 5.24, 15.6], [0.0, 4.19, 18.61], [-1.81, 3.14, 20.05], [-1.81, 5.24, 21.48], [0.01, 4.2, 24.43], [-1.82, 3.15, 25.84], [-1.84, 5.26, 27.31], [-1.82, 7.33, 6.84], [7.25, 6.27, 8.28], [-3.63, 8.38, 9.71], [-1.81, 7.33, 12.72], [-3.63, 6.29, 14.16], [-3.63, 8.38, 15.6], [-1.81, 7.33, 18.61], [-3.63, 6.29, 20.05], [-3.63, 8.38, 21.48], [-1.81, 7.35, 24.43], [-3.64, 6.3, 25.83], [-3.65, 8.38, 27.33], [5.44, 1.04, 6.84], [-1.82, 9.42, 8.28], [3.63, 2.09, 9.71], [5.44, 1.05, 12.72], [3.63, 0.0, 14.16], [3.63, 2.1, 15.6], [5.44, 1.05, 18.61], [3.63, 0.0, 20.05], [3.63, 2.1, 21.48], [5.45, 1.04, 24.44], [3.63, 0.01, 25.87], [3.63, 2.11, 27.33], [3.63, 4.18, 6.84], [1.81, 3.13, 8.28], [1.81, 5.23, 9.71], [3.63, 4.19, 12.72], [1.81, 3.14, 14.16], [1.81, 5.24, 15.6], [3.63, 4.19, 18.61], [1.81, 3.14, 20.05], [1.81, 5.24, 21.48], [3.63, 4.2, 24.44], [1.81, 3.16, 25.86], [1.8, 5.26, 27.34], [1.81, 7.33, 6.84], [-0.01, 6.27, 8.28], [-0.0, 8.38, 9.71], [1.81, 7.33, 12.72], [0.0, 6.29, 14.16], [0.0, 8.38, 15.6], [1.81, 7.33, 18.61], [0.0, 6.29, 20.05], [0.0, 8.38, 21.48], [1.82, 7.35, 24.44], [-0.0, 6.3, 25.86], [-0.02, 8.39, 27.34], [9.07, 1.04, 6.84], [1.81, 9.42, 8.28], [7.26, 2.09, 9.71], [9.07, 1.05, 12.72], [7.26, 0.0, 14.16], [7.26, 2.1, 15.6], [9.07, 1.05, 18.61], [7.26, 0.0, 20.05], [7.26, 2.1, 21.48], [9.07, 1.05, 24.44], [7.26, 0.01, 25.88], [7.26, 2.12, 27.33], [7.26, 4.18, 6.84], [5.44, 3.13, 8.28], [5.44, 5.23, 9.71], [7.26, 4.19, 12.72], [5.44, 3.14, 14.16], [5.44, 5.24, 15.6], [7.26, 4.19, 18.61], [5.44, 3.14, 20.05], [5.44, 5.24, 21.48], [7.26, 4.19, 24.42], [5.44, 3.15, 25.85], [5.45, 5.24, 27.32], [5.44, 7.33, 6.84], [3.62, 6.27, 8.28], [3.63, 8.38, 9.71], [5.44, 7.33, 12.72], [3.63, 6.29, 14.16], [3.63, 8.38, 15.6], [5.44, 7.33, 18.61], [3.63, 6.29, 20.05], [3.63, 8.38, 21.48], [5.44, 7.35, 24.43], [3.62, 6.3, 25.87], [3.62, 8.39, 27.35], [0.78, 6.25, 41.13], [1.19, 4.56, 38.38], [0.78, 6.25, 35.74], [1.2, 4.58, 33.12], [0.78, 6.24, 30.38], [-1.32, 8.42, 41.13], [-0.9, 6.73, 38.38], [-1.32, 8.42, 35.74], [-0.9, 6.74, 33.09], [-1.31, 8.42, 30.37], [-2.16, 5.52, 41.13], [-1.74, 3.83, 38.38], [-2.15, 5.52, 35.74], [-1.74, 3.86, 33.07], [-2.15, 5.52, 30.19], [2.03, 1.17, 41.13], [-2.99, 8.91, 38.38], [2.03, 1.17, 35.74], [-2.99, 8.91, 33.12], [2.03, 1.17, 30.48], [-4.25, 7.7, 41.13], [7.06, 6.01, 38.38], [-4.25, 7.7, 35.74], [7.07, 6.02, 33.05], [-4.24, 7.71, 30.28], [5.8, 4.8, 41.13], [6.22, 3.1, 38.38], [5.8, 4.8, 35.74], [6.24, 3.13, 33.07], [5.79, 4.81, 30.21], [-0.06, 3.35, 41.13], [0.36, 1.65, 38.38], [-0.06, 3.35, 35.74], [0.35, 1.68, 33.13], [-0.06, 3.33, 30.35], [9.99, 0.44, 41.13], [4.96, 8.18, 38.38], [9.99, 0.44, 35.74], [4.98, 8.2, 33.11], [9.99, 0.45, 30.42], [3.71, 6.97, 41.13], [4.13, 5.28, 38.38], [3.71, 6.97, 35.74], [4.15, 5.3, 33.1], [3.71, 6.98, 30.39], [2.87, 4.07, 41.13], [3.29, 2.38, 38.38], [2.87, 4.07, 35.74], [3.31, 2.4, 33.13], [2.87, 4.07, 30.42], [7.9, 2.62, 41.13], [8.31, 0.93, 38.38], [7.9, 2.62, 35.74], [8.32, 0.96, 33.12], [7.88, 2.62, 30.24], [1.61, 9.15, 41.13], [2.03, 7.46, 38.38], [1.61, 9.15, 35.74], [2.04, 7.47, 33.13], [1.61, 9.15, 30.44], [4.96, 1.89, 41.13], [5.38, 0.2, 38.38], [4.97, 1.9, 35.74], [5.39, 0.22, 33.12], [4.95, 1.9, 30.39]], "largest_force_eV_per_A": 0.016}, "notes_on_the_results": {"warnings": ["The Fermi level has reached r²SCAN's own conduction band, whose carriers hold it back, so the barriers are less sure. The edges are read just behind the relaxed atoms."]}, "run_times": ["structure search with the learned potential PET-MAD and D3 (173 atoms): 117 s on 16 vCPUs (Intel Xeon).", "r²SCAN+rVV10 potentials and edges of a bulk crystal in our DFT code (3 atoms): 5 s on 16 vCPUs (AMD EPYC).", "HSE06 band edges of a bulk crystal in our DFT code (3 atoms): 8 s on 16 vCPUs (AMD EPYC).", "r²SCAN+rVV10 relaxation of a slab in our DFT code, 3 runs (65 to 173 atoms): 42 to 476 s each on 16 vCPUs (AMD EPYC, Intel Xeon).", "r²SCAN+rVV10 single point of a slab in our DFT code (173 atoms): 946 s on 60 vCPUs (Intel Xeon).", "r²SCAN+rVV10 single point of a slab in our DFT code, 2 runs (65 to 108 atoms): 66 to 73 s each on 16 vCPUs (AMD EPYC)."]}